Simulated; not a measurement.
{"formula": "TiNbSb", "space_group": "Pnma", "property": "Bader charges", "method": {"name": "r²SCAN, with Bader's analysis of the density", "program": "our DFT code", "known_error": "In our tests on over 100 crystals, our DFT code's and VASP's mean charges of an element differed by 0.01 e in the median, and by about 0.3 e at most, in perchlorates, where our DFT code's match a calculation with all the electrons."}, "notes": ["A Bader charge is not an oxidation state: in a salt it's usually smaller, and in an alloy it also counts how the atoms share the space.", "Our own script averages the atoms' charges, and gives any maximum of the density on a bond between two like atoms of a non-metal or metalloid to those atoms.", "Electrons between the atoms, as in an electride, count as an atom's unless the density has a maximum there.", "The values leave out spin–orbit coupling."], "values": {"mean_charges_e": {"Ti": 1.1, "Nb": 0.3, "Sb": -1.4}, "mean_basin_volumes_Å3": {"Ti": 12.5, "Nb": 18.3, "Sb": 26.9}}, "structure": {"cell": {"a": 7.08, "b": 3.647, "c": 8.947}, "sites": [["Ti", "4c", 0.078, 0.25, 0.1946], ["Nb", "4c", 0.1222, 0.25, 0.5743], ["Sb", "4c", 0.2147, 0.25, 0.8791]], "relaxed_in": "r²SCAN", "starting_structure": "a guess, made by putting other elements into a known structure and scaling its cell"}, "ground_state": {"method": "r²SCAN", "program": "our DFT code", "energy_above_hull_meV_per_atom": 69, "magnetic_order": "none"}, "run_times": {"this_property": ["Our DFT code, r²SCAN single point with Bader charges (12 atoms, 360 k-points): 66 s on 4 vCPUs (Intel Xeon)."]}}